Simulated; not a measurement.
{"formula": "La2GaSbO7", "space_group": "Imma", "property": "lattice thermal conductivity", "of": {"temperature_K": 300}, "method": {"name": "the phonons' Boltzmann equation with three-phonon, four-phonon and isotope scattering, and wave-like tunnelling between branches, on forces from r²SCAN", "program": "The DFT code, phono3py 4.13 and FourPhonon 1.3, with our own scripts for the force constants", "known_error": "In our test of r²SCAN near 300 K on 44 crystals that are bonded in three dimensions, it lay typically 13% above single crystals' measured values and 50% above polycrystals', and one in ten was off by a factor of 2."}, "notes": ["The crystal is taken as perfectly ordered, and any mixing of its elements on one kind of site, as in a solid solution, would usually lower the conductivity, and greatly if their masses differ widely.", "The conductivity is a mean over directions, for the perfect lattice as it is at 0 K, whether or not that survives to this temperature.", "The force constants were fitted to the forces in 64 randomly displaced supercells, with Born charges found by perturbation theory with r²SCAN.", "The strongest bonds set the cubic forces' share, which says little of a loosely held atom.", "The carriers' medians are weighted by the heat that each mode carries, and that of the free path needn't be the product of the other two. These medians follow whichever modes still carry the heat, so more scattering can raise them.", "Branches are counted from the lowest at each wavevector.", "The phonons' mesh has 250 wavevectors, and a listed mode's share of the heat is that of all its equivalent wavevectors together. The modes nearest Γ also stand for the longer waves that the mesh misses, so their shares, and those of the lowest frequencies, depend on the mesh.", "Tunnelling between branches is in the conductivity, and is left out of the shares of the heat and of the medians.", "An element's sites are numbered in the order in which the structure lists them.", "Wavevectors q are in the reciprocal axes of the conventional cell.", "The values leave out spin–orbit coupling.", "The remaining notes are on the crystal's structure and ground state.", "The gap in r²SCAN is typically 20 to 30% too narrow, by our tests."], "structure": {"cell": {"a": 7.402, "b": 7.509, "c": 10.539}, "sites": [["La", "4a", 0, 0, 0], ["La", "4c", 0.25, 0.25, 0.25], ["Ga", "4d", 0.25, 0.25, 0.75], ["Sb", "4b", 0, 0, 0.5], ["O", "4e", 0, 0.25, 0.1258], ["O", "4e", 0, 0.25, 0.4267], ["O", "4e", 0, 0.25, 0.8265], ["O", "16j", 0.1969, 0.045, 0.6244]], "relaxed_in": "r²SCAN", "starting_structure": "a guess, made by putting other elements into another crystal's structure, and relaxing or resizing it with learned potentials"}, "values": {"conductivity_W_per_m_K": 3.4, "conductivity_by_axis_W_per_m_K": {"a": 3.2, "b": 3.8, "c": 3.1}, "isotopically_pure_conductivity_W_per_m_K": 3.4, "conductivity_in_100_nm_grains_W_per_m_K": 2.6, "conductivity_by_axis_within_one_100_nm_grain_W_per_m_K": {"a": 2.5, "b": 2.9, "c": 2.3}, "frequency_below_which_heat_is_carried_in_100_nm_grains_cm-1": {"50%": 77, "90%": 266}, "percent_of_heat_by_the_lowest_three_branches_in_100_nm_grains": 38, "lattice_thermal_diffusivity_mm2_per_s": 1.4, "isochoric_heat_capacity_MJ_per_m3_K": 2.48, "heat_carriers": {"median_free_path_nm": 21, "median_speed_km_per_s": 3.1, "median_lifetime_ps": 5.6, "percent_of_heat_capacity_that_carries_half_the_heat": 0.64}, "frequency_below_which_heat_is_carried_cm-1": {"50%": 67, "90%": 237}, "percent_of_heat_by_frequency_cm-1": {"0 to 50": 29, "50 to 100": 43, "100 to 150": 8, "150 to 200": 7, "200 to 250": 4, "250 to 300": 3, "300 to 350": 1, "over 350": 4}, "percent_of_heat_by_branch": {"1": 10, "2": 19, "3": 9, "4": 19, "5": 11, "6": 4, "7 to 66": 28}, "modes_that_carry_the_most_heat": [{"branch": 4, "at": "q = (0, 0, 1/5)", "equivalent_wavevectors": 2, "frequency_cm-1": 40, "speed_km_per_s": 6.2, "lifetime_ps": 37, "percent_of_heat": 7.2}, {"branch": 4, "at": "q = (1/5, 0, 0)", "equivalent_wavevectors": 2, "frequency_cm-1": 59, "speed_km_per_s": 6.3, "lifetime_ps": 15, "percent_of_heat": 5.0}, {"branch": 4, "at": "q = (0, 1/5, 0)", "equivalent_wavevectors": 2, "frequency_cm-1": 57, "speed_km_per_s": 6.1, "lifetime_ps": 16, "percent_of_heat": 4.9}, {"branch": 5, "at": "q = (1/5, 1/5, 0)", "equivalent_wavevectors": 4, "frequency_cm-1": 79, "speed_km_per_s": 5.7, "lifetime_ps": 8.6, "percent_of_heat": 3.7}, {"branch": 5, "at": "q = (1/5, 0, 1/5)", "equivalent_wavevectors": 4, "frequency_cm-1": 72, "speed_km_per_s": 6.3, "lifetime_ps": 7.1, "percent_of_heat": 3.7}, {"branch": 1, "at": "q = (0, 1/5, 0)", "equivalent_wavevectors": 2, "frequency_cm-1": 29, "speed_km_per_s": 3.2, "lifetime_ps": 43, "percent_of_heat": 3.6}, {"branch": 2, "at": "q = (0, 1/5, 1/5)", "equivalent_wavevectors": 4, "frequency_cm-1": 37, "speed_km_per_s": 3.2, "lifetime_ps": 23, "percent_of_heat": 3.0}, {"branch": 6, "at": "q = (1/5, 1/5, 1/5)", "equivalent_wavevectors": 8, "frequency_cm-1": 88, "speed_km_per_s": 5.3, "lifetime_ps": 3.9, "percent_of_heat": 2.6}], "heat_capacity_weighted_anharmonic_linewidth_percent_of_frequency": 3.3, "cubic_forces_at_classical_thermal_displacements_percent_of_harmonic": 14, "four_phonon_percent_of_heat_carrying_phonons_scattering": 10, "tunnelling_percent_of_conductivity": 16}, "ground_state": {"method": "r²SCAN", "program": "dft", "energy_above_hull_meV_per_atom": 22, "magnetic_order": "none"}, "notes_on_the_results": {"notes": ["The conductivity would be 11% higher without four-phonon scattering, and unchanged in the relaxation-time approximation.", "Our own correction for the longest sound waves, which phono3py's mesh samples poorly, gives 15% of the conductivity.", "The grains' walls are taken to scatter every phonon. The conductivity in grains includes 0.53 W/(m K) of tunnelling, which was calculated again with the walls' scattering added to the modes' widths. The values by axis within one grain include tunnelling.", "Tunnelling isn't calculated again for the mean values without four-phonon scattering and with one isotope of each element, but is held at 0.53 W/(m K).", "By the fitted force constants, the lowest optical mode at Γ is 29 cm⁻¹, with 97% of its kinetic energy on La (79% on La1 and 18% on La2); and the lowest mode of the waves that double the cell, at q = (1/2, 0, 1/2), is 35 cm⁻¹, with 98% of its kinetic energy on La (92% on La1). Under 40 cm⁻¹ the fit can be off by tens of cm⁻¹, and can hide a weak instability. A mode can be low because its atoms are heavy, so these shares needn't show which atom is held most loosely.", "A separate calculation of its harmonic spectrum, by frozen waves, found no imaginary mode at its own wavevectors."]}, "run_times": {"this_property": ["Drawing of randomly displaced supercells: 2 s on 4 vCPUs (AMD EPYC).", "r²SCAN single point, 52 runs: from 11 s (110 atoms, 2 k-points) to 33 s (110 atoms, 2×2×2 k-mesh) on 16 vCPUs (AMD EPYC), summing to 13 min.", "r²SCAN single point, 16 runs: from 24 s to 30 s (both of those: 66 atoms, 4 k-points) on 4 vCPUs (AMD EPYC), summing to 7.1 min.", "r²SCAN DFPT permittivity and Born charges with their ground state (22 atoms, 72 k-points, further k-points of its own for the field's response): 23 s on 16 vCPUs (AMD EPYC).", "phono3py and FourPhonon, phonon Boltzmann transport with three-phonon scattering and randomly sampled four-phonon processes, after a fit of force constants to given forces (22 atoms, 250 three-phonon q-points): 4.7 min on 16 vCPUs (AMD EPYC).", "Together these used 5.3 vCPU-hours."]}}